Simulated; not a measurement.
{"formula": "ZrAg4", "space_group": "Pnma", "property": "Bader charges", "method": {"name": "r²SCAN, with Bader's analysis of the density", "program": "our DFT code", "known_error": "In our tests on over 100 crystals, our DFT code's and VASP's mean charges of an element differed by 0.01 e in the median, and by about 0.3 e at most, in perchlorates, where our DFT code's match a calculation with all the electrons."}, "notes": ["Sites are numbered by element in the order of the structure's list, and are given only where an element's atoms differ by 0.05 e or more.", "A Bader charge is not an oxidation state: in a salt it's usually smaller, and in an alloy it also counts how the atoms share the space.", "Our own script averages the atoms' charges, and gives any maximum of the density on a bond between two like atoms of a non-metal or metalloid to those atoms.", "Electrons between the atoms, as in an electride, count as an atom's unless the density has a maximum there."], "values": {"mean_charges_e": {"Zr": 1.61, "Ag": -0.4}, "charges_of_unlike_sites_e": {"Ag1": -0.44, "Ag2": -0.57, "Ag3": -0.39, "Ag4": -0.21}, "mean_basin_volumes_Å3": {"Zr": 14.6, "Ag": 18.8}}, "structure": {"cell": {"a": 5.07, "b": 4.904, "c": 14.483}, "sites": [["Zr", "4c", 0.1548, 0.25, 0.0964], ["Ag", "4c", 0.1548, 0.25, 0.2988], ["Ag", "4c", 0.1599, 0.25, 0.502], ["Ag", "4c", 0.1725, 0.25, 0.8962], ["Ag", "4c", 0.1742, 0.25, 0.7002]], "relaxed_in": "r²SCAN", "starting_structure": "a guess, made by putting other elements into another crystal's structure, and relaxing or resizing it with learned potentials"}, "ground_state": {"method": "r²SCAN", "program": "our DFT code", "energy_above_hull_meV_per_atom": 14, "magnetic_order": "none"}, "run_times": {"this_property": ["Our DFT code, r²SCAN single point with Bader charges (20 atoms, 270 k-points): 25 s on 16 vCPUs (Intel Xeon)."]}}